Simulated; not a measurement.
{"material": "amorphous Ge₂₀Si₁₉S₄₀.₉Te₂₀.₁", "family": "chalcogenide glasses", "design": {"Ge": 20, "As": 0, "Sb": 0, "Si": 19, "Ga": 0, "chalcogens": {"S": 67, "Te": 33}}, "nominal_atomic_percent": {"Ge": 20, "Si": 19, "S": 40.87, "Te": 20.13}, "method": "One small cell of this glass, which a learned potential quenched from the melt. r²SCAN-D3 in the DFT code relaxed the atoms without spin, in a cell whose volume the potential had set, and HSE06 was run on the result. A gap lies between a cell's highest filled and lowest empty levels at Γ. The gap without tail states leaves about four orbitals per hundred atoms out of each band. The formation energy is from the elements' crystals, with no correction. The quench is many orders of magnitude faster than any real melt's, and the glass has no hydrogen or pores, so a deposited film may be denser or lighter. This composition may crystallise or unmix when it is really melted. In tests r²SCAN-D3 lowered the potential's resting cells by 20 to 75 meV/atom, so the potential's structures are approximate.", "check_against_measurements": "None of these values has been checked against measurements.", "atoms_in_the_cell": {"Ge": 16, "S": 32, "Si": 15, "Te": 16}, "shows_crystalline_order": false, "formation_energy_ev_per_atom": -0.315, "r2scan_gap_ev": 0.629, "r2scan_gap_without_tail_states_ev": 1.566, "hse06_gap_ev": 1.049, "hse06_gap_without_tail_states_ev": 1.994, "relaxation": {"converged": true, "steps": 24, "energy_change_ev": -1.946, "largest_force_left_ev_per_angstrom": 0.055}, "structure_from_the_learned_potential": {"cubic_cell_side_angstrom": 13.568, "positions_angstrom": {"Ge": [[8.951, 3.49, 1.268], [10.445, 6.615, 13.228], [10.506, 2.428, 10.595], [13.349, 10.201, 12.513], [9.479, 4.722, 10.552], [12.128, 1.223, 11.999], [3.258, 1.836, 5.548], [3.043, 12.321, 0.496], [10.241, 11.189, 11.788], [12.02, 9.679, 7.846], [8.382, 4.474, 5.441], [11.171, 6.901, 10.763], [13.37, 8.144, 10.981], [0.288, 6.597, 0.76], [13.166, 4.49, 10.788], [2.085, 5.261, 2.151]], "S": [[11.241, 1.804, 8.552], [12.271, 3.077, 5.665], [4.858, 10.248, 8.965], [13.428, 6.164, 5.102], [11.812, 8.449, 2.902], [7.236, 7.83, 3.041], [1.011, 3.549, 3.23], [11.024, 8.402, 6.264], [11.318, 9.909, 13.447], [6.68, 13.404, 3.986], [10.974, 5.288, 7.597], [7.92, 8.987, 13.179], [0.598, 9.527, 4.872], [7.599, 13.236, 7.099], [8.447, 12.226, 0.863], [5.529, 10.345, 1.326], [6.3, 11.872, 11.732], [10.11, 5.567, 4.188], [12.29, 11.983, 3.059], [7.158, 7.752, 9.986], [8.771, 4.968, 12.76], [4.302, 8.778, 11.791], [3.272, 3.798, 0.843], [9.219, 10.969, 4.8], [5.484, 2.365, 6.215], [12.08, 5.157, 0.459], [3.891, 1.376, 3.276], [5.367, 6.734, 0.652], [10.125, 0.479, 4.687], [0.44, 4.01, 8.642], [7.324, 1.989, 0.451], [4.368, 6.643, 8.797]], "Si": [[7.033, 10.915, 13.496], [5.118, 8.328, 9.862], [4.577, 10.772, 11.032], [5.943, 0.339, 5.929], [12.578, 8.088, 4.88], [8.389, 12.913, 5.135], [5.785, 6.282, 2.701], [11.625, 5.088, 5.535], [11.041, 12.104, 4.831], [6.531, 8.451, 1.144], [2.418, 2.364, 2.166], [12.159, 3.517, 7.75], [13.239, 10.054, 3.013], [8.701, 0.551, 13.384], [6.491, 6.298, 8.56]], "Te": [[1.058, 0.483, 1.163], [8.608, 0.648, 10.858], [0.818, 2.408, 12.009], [6.773, 4.032, 3.186], [0.72, 8.701, 8.611], [10.204, 9.253, 9.727], [3.669, 6.302, 4.047], [3.723, 12.89, 6.42], [7.321, 4.007, 9.128], [2.622, 12.266, 11.385], [1.422, 9.966, 1.149], [12.292, 12.135, 7.028], [10.986, 1.197, 0.769], [7.215, 6.804, 6.225], [1.493, 6.296, 11.837], [12.556, 12.396, 10.893]]}}, "structure_relaxed_by_dft": {"cubic_cell_side_angstrom": 13.568, "positions_angstrom": {"Ge": [[8.885, 3.651, 1.32], [10.962, 6.742, 12.752], [10.218, 2.318, 10.467], [13.56, 9.218, 12.887], [9.32, 4.732, 10.686], [11.858, 0.926, 11.722], [3.01, 1.777, 5.624], [3.083, 12.551, 0.453], [10.235, 10.643, 11.805], [12.119, 9.688, 7.868], [8.466, 4.406, 5.512], [11.338, 6.535, 10.277], [13.558, 7.808, 10.644], [0.603, 6.829, 0.318], [13.063, 4.316, 11.015], [2.127, 5.554, 1.975]], "S": [[10.647, 1.916, 8.288], [12.616, 3.097, 5.743], [4.856, 10.136, 9.012], [13.563, 6.254, 5.126], [12.068, 8.658, 2.947], [7.074, 8.003, 3.204], [0.892, 3.884, 2.894], [11.124, 8.525, 6.219], [11.256, 9.047, 13.413], [6.721, 0.102, 3.949], [11.07, 5.314, 7.531], [7.912, 9.084, 13.399], [0.739, 9.658, 5.089], [7.468, 13.283, 7.078], [8.386, 12.368, 0.793], [5.419, 10.447, 1.35], [6.27, 11.748, 11.699], [10.246, 5.423, 4.169], [12.408, 12.223, 3.36], [7.158, 7.598, 10.163], [9.005, 5.464, 12.923], [4.284, 8.656, 11.829], [3.436, 4.079, 0.822], [9.188, 11.118, 4.778], [5.238, 2.412, 6.218], [12.277, 5.626, 0.61], [3.396, 1.274, 3.188], [5.416, 6.768, 0.701], [10.143, 0.648, 4.864], [0.252, 3.559, 8.941], [7.319, 2.209, 0.341], [4.432, 6.596, 8.752]], "Si": [[6.963, 10.997, 13.545], [5.146, 8.215, 9.916], [4.515, 10.643, 11.061], [5.777, 0.408, 5.908], [12.752, 8.193, 4.915], [8.336, 13.066, 5.15], [5.761, 6.353, 2.79], [11.794, 5.074, 5.514], [10.978, 12.254, 4.996], [6.432, 8.549, 1.259], [2.4, 2.662, 2.04], [12.044, 3.418, 7.768], [13.356, 10.325, 3.284], [8.629, 0.679, 13.293], [6.578, 6.167, 8.646]], "Te": [[1.09, 0.871, 0.702], [8.557, 0.328, 10.794], [0.797, 1.863, 11.68], [6.78, 4.117, 3.232], [0.96, 8.952, 8.552], [10.24, 8.925, 9.573], [3.517, 6.606, 3.938], [3.655, 12.751, 6.192], [7.114, 3.883, 9.556], [2.523, 12.049, 11.421], [1.518, 10.359, 1.424], [11.95, 12.205, 7.344], [10.945, 1.295, 0.574], [7.47, 6.775, 6.423], [1.663, 5.916, 11.508], [12.513, 11.965, 11.282]]}}, "run_times": ["a learned potential's quench at 0.5 K/ps in LAMMPS, 4 melts to a run, 4 runs (399 to 401 atoms): 6,663 to 7,949 s each on 4 vCPUs (AMD EPYC).", "a learned potential's quench of 6 small cells in LAMMPS (80 atoms): 302 s on 4 vCPUs (AMD EPYC).", "r²SCAN-D3 relaxation, 6 runs (79 to 81 atoms): 95 to 273 s each on 16 vCPUs (AMD EPYC).", "r²SCAN-D3 single point, 6 runs (79 to 81 atoms): 10 to 16 s each on 16 vCPUs (AMD EPYC, Intel Xeon).", "HSE06 single point, 6 runs (79 to 81 atoms): 24 to 46 s each on 16 vCPUs (AMD EPYC, Intel Xeon)."]}